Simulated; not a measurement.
{"material": "Immm LiC(101) on R-3m NaErS₂(10-14)", "family": "junctions of semiconductors and insulators", "design": {"substrate": "NaErS2", "film": "LiC", "fit": 1}, "method": "One abrupt interface between two stoichiometric slabs in vacuum, at 0 K, with the film strained to the substrate. Indices are on the axes of each space group's standard setting. Each crystal was relaxed beforehand in r²SCAN+rVV10 in VASP. The learned potential PET-MAD ranked its faces and endings, and with D3 chose the arrangement, and but for magnetic metals and some other magnets set the film's thinning and inner displacements and each slab's far face, which DFT holds as they are. r²SCAN+rVV10 in our DFT code (PAW, 480 eV, dipole correction) relaxed up to 6 Å on each side of the interface, and the same atoms of each slab alone, for up to three pairs of endings. The values are those of the pair with the highest work of separation less the cost of its two cuts, which is the potential's less what the bare slabs gain in DFT. Band edges are those of the unstrained bulk crystals in HSE06, plus any spin–orbit shift from r²SCAN in VASP, lined up by the atoms' potentials in each slab's middle, and followed to the interface along any field there.", "check_against_measurements": {"summary": "The valence offsets were compared with published measurements on 103 pairs, whatever face was measured, and the conduction offsets on 40, many of them derived from measured gaps. They were 0.91 and 0.93 eV off (root mean square). Half of the valence offsets were within 0.38 eV, but 19 missed by over 1 eV, and the worst by 3.9 eV. Sorted afterwards, those with a face that is said to be made neutral by a partly filled plane, or with a warning of a field, did no better than predicting no change, and those with a gap of over 6 eV were about 1.2 eV off. The work and the dipole are unchecked. About a fifth of the library was added after this comparison: most of its magnets, ordered alloys and semimetals, every crystal of over 24 atoms, and those with Pr, Nd or a noble gas.", "properties": {"valence offset": {"bar": "missed, with a mean error in a change of 0.92 eV, against a bar of 0.35 and 1.76 for predicting no change", "least_change_taken_as_resolved": "0.95 eV"}, "conduction offset": {"bar": "missed, with a mean error in a change of 0.70 eV, against a bar of 0.35 and 1.42 for predicting no change", "least_change_taken_as_resolved": "0.95 eV"}}}, "known_limit": "Where our DFT code holds a lanthanide's 4f shell in the core, it uses pslibrary's PAW files with an added f projector. That projector was set by agreement with VASP, so a repeat in VASP isn't wholly independent. Our DFT code often warns that a k-mesh, which is shifted off Γ, lacks the crystal's symmetry. For 107 bulk crystals with that warning, the HSE06 gaps were within 0.1 eV of VASP's. Its effect on the slabs is untested.", "warnings": ["The 4f electrons of Er are held in the core, as for a trivalent atom, by pslibrary's PAW files with an added f projector that was set by agreement with VASP.", "Nothing tests how far the two crystals would react in time, or whether this interface could be grown. Other faces, endings or oxygen contents can give very different values."], "substrate": {"formula": "NaErS2", "space_group": "R-3m", "lattice_lengths_A": [3.914, 3.914, 19.637], "face": "(10-14)", "cells_in_the_ending": 1, "outer_planes_before_relaxing": "NaErS₂, NaErS₂ at 2.9 Å", "on_the_relaxed_bare_face": "each element's outermost atom lies at a depth of 0.0 Å for S, 0.1 Å for Na and 0.3 Å for Er", "hse06_gap_eV": 3.14, "r2scan_rvv10_gap_without_spin_orbit_coupling_eV": 2.64, "spin_orbit_coupling_included": true, "bare_ionisation_energy_eV": 5.76, "bare_electron_affinity_eV": 2.62}, "film": {"formula": "LiC", "space_group": "Immm", "lattice_lengths_A": [3.582, 4.812, 5.329], "face": "(101)", "cells_in_the_ending": 1, "outer_planes_before_relaxing": "Li, C₂ at 0.7 Å, Li at 1.4 Å, Li at 3.0 Å", "on_the_relaxed_bare_face": "each element's outermost atom lies at a depth of 0.0 Å for Li and 0.5 Å for C", "note": "The lattice lengths are the unstrained crystal's, and the bare levels the strained film's.", "hse06_gap_eV": 4.64, "r2scan_rvv10_gap_without_spin_orbit_coupling_eV": 3.68, "spin_orbit_coupling_included": false, "bare_ionisation_energy_eV": 6.41, "bare_electron_affinity_eV": 1.77}, "fit": "6 cells of LiC(101) on 3 of NaErS₂(10-14), with [11-1] along [20-2-1], in 93.4 Å² and 252 atoms; the film is strained by +3.4% and −2.6% in the plane and −0.1% along its normal", "values": {"valence_offset_eV": -1.5, "conduction_offset_eV": 0.0, "work_of_separation_J_per_m2": 0.65, "shortest_distance_across_A": 2.39, "interface_dipole_eV": -0.85, "alignment": "between types I and II, as the two conduction edges are nearly level"}, "standard_errors": {}, "definitions": {"valence_offset_eV": "The film's valence edge less the substrate's.", "conduction_offset_eV": "The film's conduction edge less the substrate's.", "work_of_separation_J_per_m2": "The energy to part the interface into two relaxed slabs, with the film still strained.", "shortest_distance_across_A": "The shortest distance between an atom of the substrate and one of the film.", "interface_dipole_eV": "How far joining raises the film's levels against the substrate's, from where a common vacuum level puts them."}, "search": ["the learned potential PET-MAD, with D3's dispersion, relaxed 32 placings, and has a work of separation of 0.72 J/m² for this one", "NaErS₂ ends, before relaxing and in one cell of its face, in NaErS₂, NaErS₂ at 2.9 Å", "LiC ends, before relaxing and in one cell of its face, in Li, C₂ at 0.7 Å, Li at 1.4 Å, Li at 3.0 Å", "the potential has no spin, and was given Y in place of Er"], "other_endings": [], "bonding": "shortest distance across 2.39 Å (Li–S, the film's atom first); contacts within 1.17 times their covalent radii and 0.7 Å of both atoms' shortest: Li–S 6.4 per nm² at 2.39–2.69 Å, C–Er 4.3 per nm² at 2.55–3.07 Å, Li–Er 2.1 per nm² at 3.04–3.15 Å, Li–Na 3.2 per nm² at 3.09–3.28 Å", "structure": {"cell_A": [[0.0, 7.954, 0.0], [-11.742, 0.0, 0.0], [0.0, 0.0, 51.84]], "symbols": "S Na Er S S Na Er S S Na Er S S Na Er S S Na Er S S Na Er S S Na Er S S Na Er S S Na Er S S Na Er S S Na Er S S Na Er S S Na Er S S Na Er S S Na Er S S Na Er S S Na Er S S Na Er S S Na Er S S Na Er S S Na Er S Li C C Li Li C C Li Li C C Li Li C C Li Li C C Li Li C C Li Li C C Li Li C C Li Li C C Li Li C C Li Li C C Li Li C C Li Li C C Li Li C C Li Li C C Li Li C C Li Li C C Li Li C C Li Li C C Li Li C C Li Li C C Li Li C C Li Li C C Li Li C C Li Li C C Li Li C C Li Li C C Li Li C C Li Li C C Li Li C C Li Li C C Li Li C C Li Li C C Li Li C C Li Li C C Li Li C C Li Li C C Li Li C C Li Li C C Li Li C C Li Li C C Li Li C C Li", "substrate_atoms": 84, "positions_from_the_learned_potential_A": [[-5.87, 6.4, 6.75], [-7.83, 4.33, 6.88], [-7.83, 0.22, 7.05], [-5.87, 2.15, 6.96], [-7.83, 0.38, 9.69], [-5.87, 6.24, 9.69], [-5.87, 2.31, 9.69], [-7.83, 4.18, 9.79], [-5.87, 2.35, 12.46], [-7.83, 0.25, 12.54], [-7.83, 4.23, 12.54], [-5.87, 6.1, 12.62], [-7.83, 4.28, 15.25], [-5.87, 2.18, 15.33], [-5.87, 6.15, 15.33], [-7.83, 0.07, 15.41], [-5.87, 6.21, 18.04], [-7.83, 4.1, 18.12], [-7.83, 0.13, 18.12], [-5.87, 2.0, 18.2], [-7.83, 0.16, 20.85], [-5.88, 6.03, 20.94], [-5.86, 2.05, 20.94], [-7.83, 3.93, 21.01], [-5.82, 2.07, 23.65], [-7.89, 7.86, 23.61], [-7.82, 3.97, 23.74], [-5.92, 5.89, 23.79], [-1.95, 6.4, 6.75], [-3.91, 4.33, 6.88], [-3.91, 0.22, 7.05], [-1.96, 2.15, 6.96], [-3.91, 0.38, 9.69], [-1.96, 6.24, 9.69], [-1.96, 2.31, 9.69], [-3.91, 4.18, 9.79], [-1.96, 2.35, 12.46], [-3.91, 0.25, 12.54], [-3.91, 4.23, 12.54], [-1.96, 6.1, 12.62], [-3.91, 4.28, 15.25], [-1.96, 2.18, 15.33], [-1.96, 6.15, 15.33], [-3.91, 0.07, 15.41], [-1.96, 6.21, 18.04], [-3.91, 4.1, 18.12], [-3.91, 0.13, 18.12], [-1.96, 2.0, 18.2], [-3.9, 0.17, 20.86], [-1.94, 6.05, 20.97], [-1.96, 2.08, 20.97], [-3.91, 3.98, 21.02], [-1.99, 2.21, 23.73], [-3.92, 0.06, 23.73], [-3.93, 4.17, 23.74], [-1.93, 5.97, 23.83], [-9.78, 6.4, 6.75], [-11.74, 4.33, 6.88], [-11.74, 0.22, 7.05], [-9.78, 2.15, 6.96], [-11.74, 0.38, 9.69], [-9.79, 6.24, 9.69], [-9.79, 2.31, 9.69], [-0.0, 4.18, 9.79], [-9.78, 2.35, 12.46], [-11.74, 0.25, 12.54], [-11.74, 4.23, 12.54], [-9.78, 6.1, 12.62], [-11.74, 4.28, 15.25], [-9.78, 2.18, 15.33], [-9.78, 6.15, 15.33], [-11.74, 0.07, 15.41], [-9.78, 6.21, 18.04], [-11.74, 4.1, 18.12], [-11.74, 0.13, 18.12], [-9.78, 2.0, 18.2], [-0.01, 0.18, 20.87], [-9.79, 6.03, 20.95], [-9.8, 2.06, 20.94], [-11.74, 3.96, 21.07], [-9.8, 2.08, 23.68], [-11.69, 7.95, 23.86], [-11.74, 4.08, 23.83], [-9.76, 5.84, 23.79], [-8.16, 3.45, 45.09], [-6.35, 2.08, 44.58], [-7.41, 1.41, 44.56], [-5.58, 0.0, 43.87], [-7.0, 1.86, 42.31], [-9.07, 1.76, 41.6], [-6.21, 3.75, 41.59], [-8.27, 3.64, 40.89], [-5.8, 0.2, 39.34], [-7.85, 4.03, 38.64], [-8.94, 3.43, 38.63], [-7.07, 1.97, 37.93], [-8.5, 3.85, 36.37], [-6.63, 2.38, 35.67], [-7.72, 1.78, 35.66], [-5.85, 0.32, 34.96], [-7.28, 2.2, 33.4], [-9.32, 2.05, 32.7], [-6.5, 4.11, 32.69], [-8.55, 3.97, 31.99], [-6.06, 0.53, 30.44], [-8.15, 4.42, 29.76], [-9.2, 3.75, 29.72], [-7.42, 2.31, 29.09], [-8.8, 4.33, 27.51], [-7.4, 3.19, 26.18], [-7.74, 2.24, 26.92], [-6.16, 0.79, 25.98], [-0.33, 4.78, 45.09], [-10.27, 3.4, 44.58], [-11.32, 2.74, 44.56], [-9.49, 1.33, 43.87], [-10.92, 3.18, 42.31], [-1.24, 3.08, 41.6], [-10.13, 5.08, 41.59], [-0.44, 4.97, 40.89], [-9.71, 1.52, 39.34], [-0.02, 5.36, 38.64], [-1.11, 4.76, 38.63], [-10.98, 3.29, 37.93], [-0.67, 5.17, 36.37], [-10.54, 3.7, 35.67], [-11.63, 3.11, 35.66], [-9.77, 1.64, 34.96], [-11.19, 3.52, 33.4], [-1.5, 3.38, 32.7], [-10.41, 5.44, 32.69], [-0.72, 5.3, 31.99], [-10.0, 1.86, 30.45], [-0.31, 5.7, 29.72], [-1.37, 5.04, 29.69], [-11.25, 3.65, 29.0], [-0.96, 5.47, 27.45], [-10.87, 4.1, 26.7], [-0.19, 3.47, 26.54], [-9.92, 2.08, 26.1], [-4.25, 6.1, 45.09], [-2.44, 4.73, 44.58], [-3.5, 4.06, 44.56], [-1.66, 2.65, 43.87], [-3.09, 4.51, 42.31], [-5.15, 4.41, 41.6], [-2.3, 6.4, 41.59], [-4.36, 6.29, 40.89], [-1.89, 2.85, 39.34], [-3.93, 6.68, 38.64], [-5.02, 6.09, 38.63], [-3.16, 4.62, 37.93], [-4.58, 6.5, 36.37], [-2.71, 5.03, 35.67], [-3.8, 4.44, 35.66], [-1.94, 2.97, 34.96], [-3.36, 4.85, 33.4], [-5.41, 4.71, 32.7], [-2.59, 6.76, 32.69], [-4.63, 6.62, 31.99], [-2.15, 3.15, 30.43], [-4.2, 7.05, 29.71], [-5.25, 6.36, 29.72], [-3.43, 4.92, 29.0], [-4.85, 6.91, 27.47], [-3.13, 5.23, 26.78], [-4.07, 4.47, 26.46], [-2.23, 3.01, 26.11], [-8.16, 7.43, 45.09], [-6.35, 6.05, 44.58], [-7.41, 5.39, 44.56], [-5.58, 3.98, 43.87], [-7.0, 5.83, 42.31], [-9.07, 5.73, 41.6], [-6.21, 7.73, 41.59], [-8.27, 7.62, 40.89], [-5.8, 4.17, 39.34], [-7.85, 0.05, 38.64], [-8.94, 7.41, 38.63], [-7.07, 5.95, 37.93], [-8.5, 7.83, 36.37], [-6.63, 6.36, 35.67], [-7.72, 5.76, 35.66], [-5.85, 4.3, 34.96], [-7.28, 6.18, 33.4], [-9.32, 6.03, 32.7], [-6.5, 0.13, 32.69], [-8.55, 7.95, 31.99], [-6.08, 4.5, 30.43], [-8.15, 0.43, 29.82], [-9.22, 7.75, 29.78], [-7.35, 6.33, 29.09], [-8.68, 0.33, 27.58], [-6.94, 6.9, 26.9], [-8.0, 6.25, 26.94], [-6.2, 5.05, 26.07], [-0.33, 0.8, 45.09], [-10.27, 7.38, 44.58], [-11.32, 6.72, 44.56], [-9.49, 5.3, 43.87], [-10.92, 7.16, 42.31], [-1.24, 7.06, 41.6], [-10.13, 1.1, 41.59], [-0.44, 0.99, 40.89], [-9.71, 5.5, 39.34], [-0.02, 1.38, 38.64], [-1.11, 0.78, 38.63], [-10.98, 7.27, 37.93], [-0.67, 1.2, 36.37], [-10.54, 7.68, 35.67], [-11.63, 7.09, 35.66], [-9.77, 5.62, 34.96], [-11.19, 7.5, 33.4], [-1.5, 7.36, 32.7], [-10.41, 1.46, 32.69], [-0.72, 1.32, 31.99], [-10.0, 5.83, 30.45], [-0.31, 1.78, 29.7], [-1.32, 1.06, 29.76], [-11.25, 7.6, 29.02], [-0.88, 1.43, 27.47], [-10.81, 0.2, 26.78], [-0.07, 7.4, 26.76], [-10.01, 6.1, 26.15], [-4.25, 2.13, 45.09], [-2.44, 0.75, 44.58], [-3.5, 0.09, 44.56], [-1.66, 6.63, 43.87], [-3.09, 0.53, 42.31], [-5.15, 0.43, 41.6], [-2.3, 2.43, 41.59], [-4.36, 2.32, 40.89], [-1.89, 6.82, 39.34], [-3.93, 2.7, 38.64], [-5.02, 2.11, 38.63], [-3.16, 0.64, 37.93], [-4.58, 2.52, 36.37], [-2.71, 1.05, 35.67], [-3.8, 0.46, 35.66], [-1.94, 6.95, 34.96], [-3.36, 0.87, 33.4], [-5.41, 0.73, 32.7], [-2.59, 2.79, 32.69], [-4.63, 2.64, 31.99], [-2.15, 7.13, 30.44], [-4.22, 3.02, 29.7], [-5.33, 2.44, 29.64], [-3.37, 0.97, 29.03], [-4.94, 2.71, 27.38], [-2.95, 1.18, 26.87], [-4.09, 0.75, 26.6], [-2.16, 7.12, 26.06]], "relaxed_positions_A": [[-5.87, 6.4, 6.75], [-7.83, 4.33, 6.88], [-7.83, 0.22, 7.05], [-5.87, 2.15, 6.96], [-7.83, 0.38, 9.69], [-5.87, 6.24, 9.69], [-5.87, 2.31, 9.69], [-7.83, 4.18, 9.79], [-5.87, 2.35, 12.46], [-7.83, 0.25, 12.54], [-7.83, 4.23, 12.54], [-5.87, 6.1, 12.62], [-7.83, 4.28, 15.25], [-5.87, 2.18, 15.33], [-5.87, 6.15, 15.33], [-7.83, 0.07, 15.41], [-5.87, 6.21, 18.04], [-7.83, 4.1, 18.12], [-7.83, 0.13, 18.12], [-5.87, 2.0, 18.2], [-7.84, 0.18, 20.81], [-5.88, 6.02, 20.91], [-5.86, 2.04, 20.91], [-7.83, 3.89, 20.98], [-5.82, 2.07, 23.6], [-7.9, 7.84, 23.59], [-7.83, 3.94, 23.67], [-5.93, 5.84, 23.74], [-1.95, 6.4, 6.75], [-3.91, 4.33, 6.88], [-3.91, 0.22, 7.05], [-1.96, 2.15, 6.96], [-3.91, 0.38, 9.69], [-1.96, 6.24, 9.69], [-1.96, 2.31, 9.69], [-3.91, 4.18, 9.79], [-1.96, 2.35, 12.46], [-3.91, 0.25, 12.54], [-3.91, 4.23, 12.54], [-1.96, 6.1, 12.62], [-3.91, 4.28, 15.25], [-1.96, 2.18, 15.33], [-1.96, 6.15, 15.33], [-3.91, 0.07, 15.41], [-1.96, 6.21, 18.04], [-3.91, 4.1, 18.12], [-3.91, 0.13, 18.12], [-1.96, 2.0, 18.2], [-3.9, 0.18, 20.82], [-1.94, 6.05, 20.94], [-1.96, 2.07, 20.94], [-3.92, 3.94, 21.01], [-1.99, 2.22, 23.68], [-3.92, 0.04, 23.67], [-3.94, 4.14, 23.69], [-1.93, 5.93, 23.78], [-9.78, 6.4, 6.75], [-11.74, 4.33, 6.88], [-11.74, 0.22, 7.05], [-9.78, 2.15, 6.96], [-11.74, 0.38, 9.69], [-9.79, 6.24, 9.69], [-9.79, 2.31, 9.69], [-0.0, 4.18, 9.79], [-9.78, 2.35, 12.46], [-11.74, 0.25, 12.54], [-11.74, 4.23, 12.54], [-9.78, 6.1, 12.62], [-11.74, 4.28, 15.25], [-9.78, 2.18, 15.33], [-9.78, 6.15, 15.33], [-11.74, 0.07, 15.41], [-9.78, 6.21, 18.04], [-11.74, 4.1, 18.12], [-11.74, 0.13, 18.12], [-9.78, 2.0, 18.2], [-0.01, 0.19, 20.84], [-9.8, 6.02, 20.92], [-9.8, 2.05, 20.9], [-11.74, 3.92, 21.04], [-9.82, 2.08, 23.62], [-11.69, 7.94, 23.81], [-11.74, 4.05, 23.75], [-9.77, 5.79, 23.76], [-8.18, 3.44, 45.1], [-6.37, 2.07, 44.6], [-7.43, 1.4, 44.58], [-5.6, -0.01, 43.89], [-7.02, 1.84, 42.33], [-9.09, 1.74, 41.62], [-6.23, 3.74, 41.6], [-8.29, 3.63, 40.91], [-5.82, 0.18, 39.36], [-7.86, 4.02, 38.66], [-8.96, 3.42, 38.65], [-7.09, 1.96, 37.94], [-8.52, 3.84, 36.39], [-6.65, 2.37, 35.69], [-7.74, 1.77, 35.67], [-5.87, 0.31, 34.97], [-7.3, 2.19, 33.42], [-9.34, 2.04, 32.72], [-6.52, 4.1, 32.7], [-8.57, 3.96, 32.0], [-6.07, 0.53, 30.44], [-8.15, 4.41, 29.77], [-9.2, 3.75, 29.72], [-7.41, 2.3, 29.1], [-8.81, 4.32, 27.51], [-7.48, 3.15, 26.07], [-7.69, 2.28, 26.94], [-6.14, 0.8, 25.96], [-0.35, 4.77, 45.1], [-10.29, 3.39, 44.6], [-11.34, 2.73, 44.58], [-9.51, 1.32, 43.89], [-10.94, 3.17, 42.33], [-1.26, 3.07, 41.62], [-10.15, 5.07, 41.6], [-0.46, 4.96, 40.91], [-9.73, 1.51, 39.36], [-0.04, 5.34, 38.66], [-1.13, 4.75, 38.65], [-11.0, 3.28, 37.94], [-0.69, 5.16, 36.39], [-10.56, 3.69, 35.69], [-11.65, 3.1, 35.67], [-9.78, 1.63, 34.97], [-11.21, 3.51, 33.42], [-1.51, 3.37, 32.72], [-10.43, 5.43, 32.7], [-0.74, 5.29, 32.0], [-10.01, 1.86, 30.46], [-0.31, 5.7, 29.72], [-1.36, 5.03, 29.71], [-11.25, 3.63, 29.0], [-0.94, 5.46, 27.43], [-10.86, 4.1, 26.69], [-0.17, 3.45, 26.49], [-9.91, 2.09, 26.04], [-4.27, 6.09, 45.1], [-2.46, 4.72, 44.6], [-3.51, 4.05, 44.58], [-1.68, 2.64, 43.89], [-3.11, 4.5, 42.33], [-5.17, 4.4, 41.62], [-2.32, 6.39, 41.6], [-4.38, 6.28, 40.91], [-1.91, 2.84, 39.36], [-3.95, 6.67, 38.66], [-5.04, 6.08, 38.65], [-3.17, 4.61, 37.94], [-4.6, 6.49, 36.39], [-2.73, 5.02, 35.69], [-3.82, 4.43, 35.67], [-1.96, 2.96, 34.97], [-3.38, 4.84, 33.42], [-5.43, 4.7, 32.72], [-2.61, 6.75, 32.7], [-4.65, 6.61, 32.0], [-2.16, 3.16, 30.43], [-4.2, 7.04, 29.71], [-5.26, 6.37, 29.72], [-3.42, 4.92, 28.99], [-4.87, 6.94, 27.46], [-3.09, 5.18, 26.75], [-4.08, 4.48, 26.42], [-2.21, 3.01, 26.07], [-8.18, 7.42, 45.1], [-6.37, 6.04, 44.6], [-7.43, 5.38, 44.58], [-5.6, 3.97, 43.89], [-7.02, 5.82, 42.33], [-9.09, 5.72, 41.62], [-6.23, 7.72, 41.6], [-8.29, 7.61, 40.91], [-5.82, 4.16, 39.36], [-7.86, 0.04, 38.66], [-8.96, 7.4, 38.65], [-7.09, 5.93, 37.94], [-8.52, 7.81, 36.39], [-6.65, 6.35, 35.69], [-7.74, 5.75, 35.67], [-5.87, 4.28, 34.97], [-7.3, 6.16, 33.42], [-9.34, 6.02, 32.72], [-6.52, 0.12, 32.7], [-8.57, 7.94, 32.0], [-6.08, 4.51, 30.44], [-8.15, 0.42, 29.83], [-9.22, 7.73, 29.78], [-7.35, 6.32, 29.09], [-8.65, 0.34, 27.58], [-6.94, 6.91, 26.86], [-7.98, 6.21, 26.93], [-6.22, 5.02, 26.0], [-0.35, 0.79, 45.1], [-10.29, 7.37, 44.6], [-11.34, 6.7, 44.58], [-9.51, 5.29, 43.89], [-10.94, 7.15, 42.33], [-1.26, 7.05, 41.62], [-10.15, 1.09, 41.6], [-0.46, 0.98, 40.91], [-9.73, 5.49, 39.36], [-0.04, 1.37, 38.66], [-1.13, 0.77, 38.65], [-11.0, 7.26, 37.94], [-0.69, 1.19, 36.39], [-10.56, 7.67, 35.69], [-11.65, 7.08, 35.67], [-9.78, 5.61, 34.97], [-11.21, 7.49, 33.42], [-1.51, 7.35, 32.72], [-10.43, 1.45, 32.7], [-0.74, 1.31, 32.0], [-10.01, 5.83, 30.46], [-0.31, 1.77, 29.7], [-1.33, 1.06, 29.76], [-11.24, 7.59, 29.01], [-0.86, 1.43, 27.45], [-10.77, 0.18, 26.76], [-0.04, 7.39, 26.74], [-9.98, 6.08, 26.12], [-4.27, 2.12, 45.1], [-2.46, 0.74, 44.6], [-3.51, 0.08, 44.58], [-1.68, 6.62, 43.89], [-3.11, 0.52, 42.33], [-5.17, 0.42, 41.62], [-2.32, 2.42, 41.6], [-4.38, 2.31, 40.91], [-1.91, 6.81, 39.36], [-3.95, 2.69, 38.66], [-5.04, 2.1, 38.65], [-3.17, 0.63, 37.94], [-4.6, 2.51, 36.39], [-2.73, 1.04, 35.69], [-3.82, 0.45, 35.67], [-1.96, 6.94, 34.97], [-3.38, 0.86, 33.42], [-5.43, 0.72, 32.72], [-2.61, 2.78, 32.7], [-4.65, 2.63, 32.0], [-2.15, 7.14, 30.44], [-4.23, 3.04, 29.7], [-5.32, 2.43, 29.66], [-3.38, 0.96, 29.02], [-4.95, 2.74, 27.38], [-2.91, 1.16, 26.85], [-4.08, 0.79, 26.62], [-2.14, 7.08, 26.02]], "largest_force_eV_per_A": 0.038}, "run_times": ["structure search with the learned potential PET-MAD and D3 (252 atoms): 741 s on 16 vCPUs (AMD EPYC).", "r²SCAN+rVV10 potentials and edges of a bulk crystal in our DFT code, 2 runs (4 atoms): 5 s each on 16 vCPUs (AMD EPYC).", "HSE06 band edges of a bulk crystal in our DFT code (4 atoms): 14 s on 16 vCPUs (AMD EPYC).", "HSE06 band edges of a bulk crystal in our DFT code (4 atoms): 4 s on 16 vCPUs (AMD EPYC).", "r²SCAN+rVV10 relaxation of a slab in our DFT code, 3 runs (84 to 252 atoms): 36 to 315 s each on 16 vCPUs (AMD EPYC).", "r²SCAN+rVV10 single point of a slab in our DFT code, 3 runs (84 to 252 atoms): 46 to 431 s each on 16 vCPUs (Intel Xeon)."]}